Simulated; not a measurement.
{"property": "nucleation of a metal on a surface: a small cluster", "metal": "W", "atoms": 2, "substrate": "bare InP(110)", "series": ["W clusters on bare InP(110), by the number of atoms", "Clusters of 2 atoms on bare InP(110), by the metal", "Clusters of 2 W atoms, by the substrate"], "slab": "The slab was cut from the bulk crystal, with 5 atomic layers and a bare, relaxed back. The lowest 2 are held. Its cell has 60 atoms.", "method": "Plane-wave PAW DFT, with a dipole correction, a 2×2 k-mesh shifted off Γ and 0.03 eV of Gaussian smearing, from which the energies are extrapolated to none. r²SCAN+rVV10 (cutoff 450 eV) chose the structures. PBEsol (420 eV) and rev-vdW-DF2 (420 eV) relaxed those again wherever they give a value, with no wider search. All are on r²SCAN+rVV10's lattice. HSE06+D3(BJ) (420 eV) gives single points on r²SCAN+rVV10's structures. In the DFT code each final energy had a search for lower electronic states with collinear spins, which doesn't try every magnetic order. There is no spin–orbit, zero-point or thermal term, and no vibrations were calculated. The free atom is in each method's lowest state, which needn't be the real atom's.", "search": "The learned potentials PET-MAD-S v1.6.0 and PET-OMat-S v1.0.0 (with D3) and a third one relaxed 486 random, grown and altered starts, some of them as deep as the lone adatom, and any that split or came within 4.3 Å of its periodic image was dropped. r²SCAN+rVV10 at 450 eV on a 1×1 k-mesh shifted off Γ began to relax 12 of their low structures, and went on with 5, of which 3 had the full settings. A potential also chose some of the relaxations' steps, but every structure here ends on DFT's own forces (at most 0.06 eV/Å, or 0.08 in the other relaxed methods). The lone adatom was relaxed from a structure that another search had found.", "definitions": "On the learned potentials most of this metal's clusters break bonds of this surface, so flat and heaped ones aren't compared. The energies are of the lowest structure that was met by relaxing clusters onto the surface, and include any reaction, so the binding against free atoms is only a lower bound. A positive binding is a gain.", "known_errors": "This method missed our own marks against measurements. In r²SCAN+rVV10, dimers' binding on metals had a median error of 47% (0.09 eV; always guessing the measured median gives 34%), too strong in 6 of 14, with the right sign in 10 of 11 changes over 0.1 eV. Lone atoms' binding, nearly all on metals, had a median error of 26% (0.53 eV; always guessing the measured median gives 15%), too strong in 21 of 26, with the right sign in 48 of 62 changes over 0.1 eV. Whether the flat cluster of six is the lower gave the observed wetting in 50 of 59 pairs, and wrongly said 'wets' in 9 and 'does not wet' in 0, while guessing that metals alone are wetted gets 50. No nitride, silica or passivated face was among these. A search of twice the effort from another seed, on 5 random pairs of this sort, ended over 0.1 eV lower for 3 of 10 structures and as much higher for 1 (by at most 0.6 eV, or 4% of that one's binding against free atoms).", "doubts": ["Some of these results are doubtful; see the notes after them."], "energies_eV": {"binding per atom, against lone adatoms": {"r²SCAN+rVV10": 0.52, "PBEsol": 0.59, "rev-vdW-DF2": 0.46, "HSE06+D3(BJ)": 0.57}, "energy per atom over the bulk metal": {"r²SCAN+rVV10": 2.43, "PBEsol": 2.01, "rev-vdW-DF2": 1.96}, "binding per atom, against free atoms": {"r²SCAN+rVV10": 5.92, "PBEsol": 7.14, "rev-vdW-DF2": 6.77, "HSE06+D3(BJ)": 5.87}}, "agreement_on_the_sign": {"binding per atom, against lone adatoms": "all 4 methods agree"}, "structures_in_r²SCAN+rVV10": {"surface_cell_ang": [[12.49, 0.0], [0.0, 11.77]], "lowest": {"shape": "a line", "distances_between_neighbours_ang": [2.44], "each_atom's_nearest_in_the_slab_ang": ["P 2.38, P 2.40, P 2.41, P 2.55", "P 2.50, P 2.58, P 2.59, In 2.75, In 2.86, P 2.87"], "heights_over_the_clean_slab's_highest_atom_but_H_ang": [-2.06, -2.19], "slab_bonds_parted": {"In–P": 2}, "largest_move_of_a_slab_atom_but_H_ang": 3.6, "bader_charge_e": 1.66, "atoms'_Hirshfeld_moments_muB": [0.0, 0.0], "moment_of_the_cell_muB": 0.0, "highest_filled_and_lowest_empty_level_on_the_mesh_from_the_vacuum_eV": [-4.53, -3.98], "binding_within_the_cluster_lifted_off_and_frozen_eV": 3.08, "binding_of_that_frozen_cluster_to_the_slab_eV": 8.76, "distance_to_its_periodic_image_ang": 10.5, "atoms_from_its_middle_ang": ["W 1.04 0.64 0.06", "W -1.04 -0.64 -0.06"], "nearest_slab_atoms_ang": ["P 0.59 -0.76 1.94", "P 1.08 -0.45 -2.07", "P -0.75 2.21 -0.28", "P -2.81 -0.39 1.70", "P 2.97 2.29 -0.21", "P -0.98 -3.22 -0.03", "In -0.96 -2.11 -2.38", "In -3.21 1.21 -0.33", "In 3.14 -1.11 1.04", "P -3.07 -0.53 -2.25"]}}, "states_in_HSE06+D3(BJ)": {"lowest": {"moment_of_the_cell_muB": 0.0, "highest_filled_and_lowest_empty_level_on_the_mesh_from_the_vacuum_eV": [-4.59, -3.74]}, "clean slab": {"band_edges_from_the_vacuum_on_a_2x2_mesh_through_Gamma_eV": [-5.6, -3.9]}}, "lone_adatom": {"binding_against_the_free_atom_eV": {"r²SCAN+rVV10": 5.4, "PBEsol": 6.55, "rev-vdW-DF2": 6.3, "HSE06+D3(BJ)": 5.31}, "in_r²SCAN+rVV10": {"each_atom's_nearest_in_the_slab_ang": ["P 2.32, P 2.34, P 2.35, P 2.37"], "heights_over_the_clean_slab's_highest_atom_but_H_ang": [-2.34], "slab_bonds_parted": {"In–P": 2}, "largest_move_of_a_slab_atom_but_H_ang": 3.42, "bader_charge_e": 0.94, "atoms'_Hirshfeld_moments_muB": [0.0], "moment_of_the_cell_muB": 0.0, "highest_filled_and_lowest_empty_level_on_the_mesh_from_the_vacuum_eV": [-4.22, -3.8]}}, "free_atom's_unpaired_electrons": {"r²SCAN+rVV10": 6.0, "PBEsol": 6.0, "rev-vdW-DF2": 6.0, "HSE06+D3(BJ)": 6.0}, "bulk_metal_cohesive_energy_eV": {"r²SCAN+rVV10": 8.35, "PBEsol": 9.14, "rev-vdW-DF2": 8.73}, "clean_slab_in_r²SCAN+rVV10": {"band_edges_from_the_vacuum_on_a_2x2_mesh_through_Gamma_eV": [-5.41, -4.07]}, "notes_on_the_results": {"doubts": ["The lone adatom lies 2.3 Å below the slab's highest atom but H, and so in the surface or a hollow of it.", "An atom of the lowest cluster lies 2.2 Å below the slab's highest atom but H, and so in the surface or a hollow of it.", "The cluster that the energies use lies wholly beneath the slab's top layer, so they say nothing of how the metal binds to this surface or wets it.", "On the learned potentials, bonds of the slab parted under 75% of the clusters of four that were let down on it. Such structures are many, so a lower one may well have been missed, for the lone adatom too.", "The program questioned the state or energy of the lowest cluster in HSE06+D3(BJ) (dispersion_reference_change)."]}, "run_times": ["relaxations with a learned potential, and not DFT, 3 runs (61 to 62 atoms): 5 to 20 s each on one shared H100.", "search for a cluster's structures on the learned potential PET-MAD-S v1.6.0, 2 runs (61 to 62 atoms): 256 to 556 s each on 8 vCPUs (AMD EPYC, Intel Xeon).", "search for a cluster's structures on the learned potential PET-OMat-S v1.0.0, 2 runs (61 to 62 atoms): 172 to 347 s each on 8 vCPUs (AMD EPYC, Intel Xeon).", "r²SCAN+rVV10 points of a first look at a cluster, in the DFT code, 11 runs (61 to 62 atoms): 119 to 510 s each on 8 vCPUs (AMD EPYC, Intel Xeon).", "r²SCAN+rVV10 points of a first look at a cluster (first steps chosen on PET-MAD-S v1.6.0, corrected to them), in the DFT code, 2 runs (61 to 62 atoms): 202 to 288 s each on 8 vCPUs (AMD EPYC).", "r²SCAN+rVV10 points of a first look at a cluster (first steps chosen on PET-OMat-S v1.0.0, corrected to them), in the DFT code, 3 runs (61 to 62 atoms): 165 to 730 s each on 8 vCPUs (AMD EPYC).", "r²SCAN+rVV10 points that relax a cluster (first steps chosen on PET-OMat-S v1.0.0, corrected to them), in the DFT code, 2 runs (62 atoms): 129 to 181 s each on 8 vCPUs (AMD EPYC).", "r²SCAN+rVV10 points that relax a cluster (first steps chosen on PET-MAD-S v1.6.0, corrected to them), in the DFT code, 2 runs (61 to 62 atoms): 28 to 172 s each on 8 vCPUs (AMD EPYC).", "r²SCAN+rVV10 points that relax a cluster, with the search for lower states (first steps chosen on PET-OMat-S v1.0.0, corrected to them), in the DFT code (62 atoms): 434 s on 16 vCPUs (AMD EPYC).", "r²SCAN+rVV10 points that relax a cluster, with the search for lower states (first steps chosen on PET-MAD-S v1.6.0, corrected to them), in the DFT code, 2 runs (61 to 62 atoms): 242 to 828 s each on 16 vCPUs (AMD EPYC, Intel Xeon).", "search for a cluster's structures at the lone adatom's depth, on the learned potential PET-MAD-S v1.6.0 (62 atoms): 158 s on 16 vCPUs (Intel Xeon).", "search for a cluster's structures at the lone adatom's depth, on the learned potential PET-OMat-S v1.0.0 (62 atoms): 117 s on 16 vCPUs (AMD EPYC).", "r²SCAN+rVV10 points of a first look at a cluster (first steps chosen on PET-MAD-S v1.6.0, corrected to them), in the DFT code, 2 runs (62 atoms): 29 to 43 s each on one H100.", "r²SCAN+rVV10 points of a first look at a cluster (first steps chosen on PET-OMat-S v1.0.0, corrected to them), in the DFT code, 2 runs (62 atoms): 20 to 40 s each on one H100.", "r²SCAN+rVV10 points that relax a cluster (first steps chosen on PET-OMat-S v1.0.0, corrected to them), in the DFT code (62 atoms): 30 s on one H100.", "r²SCAN+rVV10 points that relax a cluster (first steps chosen on PET-MAD-S v1.6.0, corrected to them), in the DFT code (62 atoms): 18 s on one H100.", "r²SCAN+rVV10 points that relax a cluster, with the search for lower states (first steps chosen on PET-OMat-S v1.0.0, corrected to them), in the DFT code (62 atoms): 33 s on one H100.", "PBEsol points that relax a cluster, with the search for lower states (first steps chosen on PET-OMat-S v1.0.0, corrected to them), in the DFT code (62 atoms): 25 s on one H100.", "rev-vdW-DF2 points that relax a cluster, with the search for lower states (first steps chosen on PET-OMat-S v1.0.0, corrected to them), in the DFT code (62 atoms): 50 s on one H100.", "HSE06+D3(BJ) single point of a cluster on its slab, with the search for lower states, in the DFT code, 2 runs (61 to 62 atoms): 53 to 61 s each on one H100.", "r²SCAN+rVV10 single points of a cluster lifted off its slab, with the search for lower states, in the DFT code (2 atoms): 15 s on one H100.", "r²SCAN+rVV10 relaxation of a clean slab (60 atoms): 79 s on 16 vCPUs (AMD EPYC).", "test of whether clusters break a slab's bonds, on the learned potential PET-MAD-S v1.6.0 (64 atoms): 164 s on 4 vCPUs (AMD EPYC).", "test of whether clusters break a slab's bonds, on the learned potential PET-OMat-S v1.0.0 (64 atoms): 145 s on 4 vCPUs (AMD EPYC).", "drawing of a cluster's random starts, 5 runs (61 to 63 atoms): 2 s each on 4 vCPUs (AMD EPYC).", "PBEsol relaxation of a clean slab, 2 runs (60 atoms): 11 to 75 s each on 16 vCPUs (AMD EPYC).", "PBEsol points that relax a cluster, with the search for lower states (first steps chosen on PET-MAD-S v1.6.0, corrected to them), in the DFT code (61 atoms): 114 s on 16 vCPUs (Intel Xeon).", "rev-vdW-DF2 relaxation of a clean slab, 2 runs (60 atoms): 16 to 112 s each on 16 vCPUs (AMD EPYC).", "rev-vdW-DF2 points that relax a cluster, with the search for lower states (first steps chosen on PET-MAD-S v1.6.0, corrected to them), in the DFT code (61 atoms): 141 s on 16 vCPUs (AMD EPYC).", "HSE06+D3(BJ) single point of a cluster on its slab, with the search for lower states, in the DFT code (61 atoms): 933 s on 32 vCPUs (AMD EPYC).", "r²SCAN+rVV10 points that relax a cluster, with the search for lower states, in the DFT code (61 atoms): 23 s on one H100.", "PBEsol points that relax a cluster, with the search for lower states, in the DFT code (61 atoms): 16 s on one H100.", "rev-vdW-DF2 points that relax a cluster, with the search for lower states, in the DFT code (61 atoms): 31 s on one H100.", "r²SCAN+rVV10 single point of a clean slab, with the search for lower states, in the DFT code (60 atoms): 84 s on 16 vCPUs (AMD EPYC).", "r²SCAN+rVV10 states of a free atom in the DFT code (1 atoms): 31 s on 8 vCPUs (AMD EPYC).", "r²SCAN+rVV10 relaxation of a bulk metal in the DFT code (1 atoms): 9 s on 8 vCPUs (AMD EPYC).", "r²SCAN+rVV10 single point of a clean slab, for its band edges, in the DFT code (60 atoms): 10 s on one H200.", "PBEsol single point of a clean slab, with the search for lower states, in the DFT code (60 atoms): 40 s on 16 vCPUs (AMD EPYC).", "PBEsol states of a free atom in the DFT code (1 atoms): 13 s on 8 vCPUs (AMD EPYC).", "PBEsol relaxation of a bulk metal in the DFT code (1 atoms): 8 s on 8 vCPUs (AMD EPYC).", "rev-vdW-DF2 single point of a clean slab, with the search for lower states, in the DFT code (60 atoms): 50 s on 16 vCPUs (AMD EPYC).", "rev-vdW-DF2 states of a free atom in the DFT code (1 atoms): 30 s on 8 vCPUs (AMD EPYC).", "rev-vdW-DF2 relaxation of a bulk metal in the DFT code (1 atoms): 12 s on 8 vCPUs (AMD EPYC).", "HSE06+D3(BJ) single point of a clean slab, with the search for lower states, in the DFT code (60 atoms): 35 s on one H200.", "HSE06+D3(BJ) states of a free atom in the DFT code (1 atoms): 27 s on 8 vCPUs (AMD EPYC).", "HSE06+D3(BJ) single point of a clean slab, for its band edges, in the DFT code (60 atoms): 12 s on one H200."]}